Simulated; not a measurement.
{"property": "nucleation of a metal on a surface: a small cluster, flat against heaped", "metal": "Cu", "atoms": 5, "substrate": "bare TiC(100)", "series": ["Cu clusters on bare TiC(100), by the number of atoms", "Clusters of 5 atoms on bare TiC(100), by the metal", "Clusters of 5 Cu atoms, by the substrate"], "slab": "The slab was cut from the bulk crystal, with 4 atomic layers. The lowest 2 are held at the bulk's places. Its cell has 104 atoms. ", "method": "Plane-wave PAW DFT, with a dipole correction, a 3×3 k-mesh and 0.15 eV of Gaussian smearing, from which the energies are extrapolated to none. r²SCAN+rVV10 (cutoff 450 eV) chose the structures. RPBE (420 eV) and PBEsol (420 eV) relaxed those again wherever they give a value, with no wider search. All are on r²SCAN+rVV10's lattice. In the DFT code each final energy had a search for lower electronic states with collinear spins, which doesn't try every magnetic order. There is no spin–orbit, zero-point or thermal term, and no vibrations were calculated. The free atom is in each method's lowest state, which needn't be the real atom's.", "search": "The learned potentials PET-MAD-S v1.6.0 and PET-OMat-S v1.0.0 (with D3) and a third one relaxed 470 random, grown and altered starts, and any that split or came within 4.3 Å of its periodic image was dropped. r²SCAN+rVV10 at 450 eV on a 2×2 k-mesh shifted off Γ began to relax 22 of their low structures, and went on with 3, of which 3 had the full settings. A potential also chose some of the relaxations' steps, but every structure here ends on DFT's own forces (at most 0.06 eV/Å, or 0.08 in the other relaxed methods).", "definitions": "A cluster is heaped if an atom sits on top of others, or stands over 1.2 Å above one and clearly further from the slab, so an upright one counts. Any other is called flat, and can be tilted, puckered or even three-dimensional. Either may be a saddle. One under which a bond of the slab has parted counts apart, as reacted. Reactions, alloying and defects weren't searched for. But for their difference, the energies are of the lower of flat and heaped, and a positive binding is a gain.", "known_errors": "This method missed our own marks against measurements. In r²SCAN+rVV10, dimers' binding on metals had a median error of 47% (0.09 eV; always guessing the measured median gives 34%), too strong in 6 of 14, with the right sign in 10 of 11 changes over 0.1 eV. Lone atoms' binding, nearly all on metals, had a median error of 26% (0.53 eV; always guessing the measured median gives 15%), too strong in 21 of 26, with the right sign in 48 of 62 changes over 0.1 eV. Whether the flat cluster of six is the lower gave the observed wetting in 50 of 59 pairs, and wrongly said 'wets' in 9 and 'does not wet' in 0, while guessing that metals alone are wetted gets 50. No nitride, silica or passivated face was among these. A search of twice the effort from another seed, on 25 random pairs of this sort, ended over 0.1 eV lower for 8 of 129 structures and as much higher for 1 (by at most 1.2 eV, or 11% of that one's binding against free atoms). It found 6 forms that the first hadn't, and missed 3. With a denser mesh (and a metal one layer thicker) or a wider sheet, the binding per atom of 12 clusters of four against free atoms moved by at most 0.09 eV (2%). Heaped less flat moved by at most 0.11 eV (10% of its mean size), but for one case whose new search missed the lowest heap, by 2.0 eV.", "energies_eV": {"heaped less flat, for the whole cluster (positive if flat is lower)": {"r²SCAN+rVV10": -0.12, "RPBE": -0.27, "PBEsol": -0.09}, "binding per atom, against lone adatoms": {"r²SCAN+rVV10": 0.73, "RPBE": 0.64, "PBEsol": 0.74}, "binding of the last atom, against a lone adatom": {"r²SCAN+rVV10": 0.69, "RPBE": 0.77, "PBEsol": 0.69}, "energy per atom over the bulk metal": {"r²SCAN+rVV10": 0.79, "RPBE": 0.6, "PBEsol": 0.71}, "binding per atom, against free atoms": {"r²SCAN+rVV10": 3.35, "RPBE": 2.44, "PBEsol": 3.37}, "binding against two clusters, of 3 and 2 atoms": {"r²SCAN+rVV10": 1.09, "RPBE": 1.04, "PBEsol": 1.14}}, "agreement_on_the_sign": {"heaped less flat, for the whole cluster (positive if flat is lower)": "all 3 methods agree", "binding per atom, against lone adatoms": "all 3 methods agree"}, "structures_in_r²SCAN+rVV10": {"surface_cell_ang": [[11.02, 0.0], [0.0, 11.02]], "flat": {"shape": "planar", "raised_atoms": 0, "distances_between_neighbours_ang": [2.35, 2.38, 2.39, 2.4, 2.48, 2.92], "each_atom's_nearest_in_the_slab_ang": ["C 1.97", "C 1.91", "C 1.90", "C 1.99", "C 1.93"], "heights_over_the_clean_slab's_highest_atom_but_H_ang": [1.88, 1.84, 1.83, 1.88, 1.86], "largest_move_of_a_slab_atom_but_H_ang": 0.08, "bader_charge_e": 0.24, "atoms'_Hirshfeld_moments_muB": [0.0, -0.1, 0.0, 0.0, -0.2], "moment_of_the_cell_muB": -0.5, "work_function_eV": 4.19, "binding_within_the_cluster_lifted_off_and_frozen_eV": 7.97, "binding_of_that_frozen_cluster_to_the_slab_eV": 8.65, "distance_to_its_periodic_image_ang": 6.6, "atoms_from_its_middle_ang": ["Cu 0.92 0.93 0.03", "Cu -0.03 -1.22 -0.02", "Cu -0.90 2.49 -0.03", "Cu -1.95 0.35 0.02", "Cu 1.96 -2.54 0.00"], "nearest_slab_atoms_ang": ["C -1.06 2.97 -1.86", "C -0.24 -1.36 -1.91", "C 2.38 -3.05 -1.82", "C 1.54 1.22 -1.82", "C -2.78 0.36 -1.79", "Ti -0.63 0.79 -2.02", "Ti 1.98 -0.89 -1.96", "Ti 0.20 -3.48 -1.96", "Ti 1.11 3.37 -1.96", "Ti -2.35 -1.78 -1.97", "Ti -3.21 2.51 -1.96", "Ti 4.49 -2.61 -1.97", "Ti -1.48 5.05 -1.97", "Ti 2.78 -5.15 -1.96"]}, "heaped": {"shape": "three-dimensional", "raised_atoms": 1, "distances_between_neighbours_ang": [2.39, 2.39, 2.39, 2.39, 2.48, 2.48, 2.48, 2.48], "each_atom's_nearest_in_the_slab_ang": ["C 1.90", "C 1.90", "Ti 3.65", "C 1.90", "C 1.90"], "heights_over_the_clean_slab's_highest_atom_but_H_ang": [1.86, 1.86, 3.48, 1.86, 1.86], "largest_move_of_a_slab_atom_but_H_ang": 0.06, "bader_charge_e": 0.28, "atoms'_Hirshfeld_moments_muB": [-0.1, -0.1, -0.2, -0.1, -0.1], "moment_of_the_cell_muB": -0.9, "work_function_eV": 3.94, "binding_within_the_cluster_lifted_off_and_frozen_eV": 8.72, "binding_of_that_frozen_cluster_to_the_slab_eV": 8.02, "distance_to_its_periodic_image_ang": 7.6, "atoms_from_its_middle_ang": ["Cu 0.34 -1.72 -0.32", "Cu 1.72 0.35 -0.32", "Cu 0.00 0.00 1.30", "Cu -1.72 -0.35 -0.32", "Cu -0.34 1.72 -0.32"], "nearest_slab_atoms_ang": ["C 2.16 0.43 -2.17", "C -2.16 -0.43 -2.17", "C -0.43 2.16 -2.17", "C 0.43 -2.16 -2.17", "Ti 0.00 0.00 -2.35", "Ti 1.73 2.59 -2.29", "Ti -1.73 -2.59 -2.29", "Ti 2.59 -1.73 -2.29", "Ti -2.59 1.73 -2.29", "Ti 4.26 0.86 -2.29", "Ti 0.86 -4.26 -2.29", "Ti -0.86 4.26 -2.29", "Ti -4.26 -0.86 -2.29"]}}, "lone_adatom": {"binding_against_the_free_atom_eV": {"r²SCAN+rVV10": 2.62, "RPBE": 1.8, "PBEsol": 2.63}, "in_r²SCAN+rVV10": {"each_atom's_nearest_in_the_slab_ang": ["C 1.82"], "heights_over_the_clean_slab's_highest_atom_but_H_ang": [1.84], "largest_move_of_a_slab_atom_but_H_ang": 0.04, "bader_charge_e": 0.19, "atoms'_Hirshfeld_moments_muB": [0.0], "moment_of_the_cell_muB": 0.0, "work_function_eV": 3.9}}, "free_atom's_unpaired_electrons": {"r²SCAN+rVV10": 1.0, "RPBE": 1.0, "PBEsol": 1.0}, "bulk_metal_cohesive_energy_eV": {"r²SCAN+rVV10": 4.14, "RPBE": 3.04, "PBEsol": 4.08}, "clean_slab_in_r²SCAN+rVV10": {"work_function_eV": 4.5}, "other_runs": "Those of the lone adatom, the clean slab and the other references are in this pair's record of two atoms, and each smaller cluster's in its own.", "run_times": ["relaxations with a learned potential, and not DFT, 5 runs (109 atoms): 1 to 18 s each on one shared H100.", "search for a cluster's structures on the learned potential PET-MAD-S v1.6.0 (109 atoms): 471 s on 8 vCPUs (AMD EPYC).", "search for a cluster's structures on the learned potential PET-OMat-S v1.0.0 (109 atoms): 292 s on 8 vCPUs (AMD EPYC).", "r²SCAN+rVV10 points of a first look at a cluster, in the DFT code, 9 runs (109 atoms): 79 to 187 s each on 8 vCPUs (AMD EPYC, Intel Xeon).", "r²SCAN+rVV10 points of a first look at a cluster (first steps chosen on PET-MAD-S v1.6.0, corrected to them), in the DFT code, 6 runs (109 atoms): 83 to 117 s each on 8 vCPUs (AMD EPYC).", "r²SCAN+rVV10 points of a first look at a cluster (first steps chosen on PET-OMat-S v1.0.0, corrected to them), in the DFT code, 7 runs (109 atoms): 91 to 186 s each on 8 vCPUs (AMD EPYC, Intel Xeon).", "r²SCAN+rVV10 points that relax a cluster, with the search for lower states, in the DFT code, 2 runs (109 atoms): 602 to 1,143 s each on 32 vCPUs (AMD EPYC).", "r²SCAN+rVV10 points that relax a cluster, with the search for lower states (first steps chosen on PET-OMat-S v1.0.0, corrected to them), in the DFT code (109 atoms): 709 s on 32 vCPUs (AMD EPYC).", "RPBE points that relax a cluster, with the search for lower states, in the DFT code, 2 runs (109 atoms): 291 to 450 s each on 32 vCPUs (AMD EPYC).", "PBEsol points that relax a cluster, with the search for lower states, in the DFT code, 2 runs (109 atoms): 207 to 257 s each on 32 vCPUs (AMD EPYC).", "r²SCAN+rVV10 single points of a cluster lifted off its slab, with the search for lower states, in the DFT code, 2 runs (5 atoms): 91 to 179 s each on 8 vCPUs (Intel Xeon)."]}